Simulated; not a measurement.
{"property": "energy of slip along a plane", "host": "Al2O3", "host_structure": "corundum-type", "slip": "slip by 1/3[1 1 -2 0] on (0 0 0 1)", "series": ["The slip by 1/3[1 1 -2 0] on (0 0 0 1) in corundum-type crystals", "Slip in corundum-type Al2O3"], "definition": "It's the generalised stacking-fault energy: the excess over the perfect crystal, for each unit of area, as the crystal above a plane slips on that below. Its highest value is the unstable fault energy, and isn't a dislocation's Peierls barrier. On the straight path the atoms and the cell relax only along the normal. On the free path they also relax sideways, at right angles to the vector. No atom relaxes along the vector, and the plane keeps its smallest cell, so a lower route may exist. This slip was chosen for its wide gap and short vector, and needn't be one that the crystal uses. Where the plane has unlike gaps between its layers of atoms, the curve is for one of them, which the structure shows.", "method": "r²SCAN, with plane waves and PAW, in a leaning periodic cell of 50 atoms with no vacuum, and one slip plane in its 22 Å. The learned potential PET-MAD mapped 187 shifts, up to 1.7 Å to either side of the straight path, in each of 2 gaps between atomic planes, and chose the gap. Its lowest route gave the free path's starts. The plane waves faded out smoothly about a cutoff of 540 eV, with Gaussian smearing of 0.05 eV, and energies are taken to zero width. It was relaxed on 6×6×1 k-points, and its energy is on 10×10×1. The DFT code's search for lower electronic states ran on each final structure, and included magnetic ones. HSE06, PBEsol and LDA repeated the highest points as single points on r²SCAN's structures, at 510, 510 and 510 eV. The structures were scaled by 1.002 for PBEsol and 0.993 for LDA, which brings the pure host to that functional's own volume. HSE06 took the coarser mesh, and its energies add r²SCAN's change from that to the finer one. There is no spin–orbit coupling, and no vibration or temperature. Neighbours are listed out to 2.26 Å, or to 1.22 times the nearest one's distance if that is more.", "known_errors": "The energy of slip hasn't been checked against measurements. Cells half as long again moved six curves' tops by 0.3% on average. A search on a wider grid, with about four times the points, found no lower unbroken path for any of 20 curves drawn at random.", "doubts": ["Some of these results are doubtful; see the notes after them."], "geometry_r2SCAN": {"vector_in_the_printed_cells_ang": [-4.759, 0.0, 0.0], "its_length_ang": 4.759, "gap_between_the_atomic_planes_ang": 0.484}, "straight_path": {"highest_energy_mJ_per_m2": {"r2SCAN": 4031, "HSE06": 3853, "PBEsol": 3891, "LDA": 4336}, "agreement": "The methods agree on the sign. They span 483, or 12% of their mean size.", "its_share_of_the_vector": 0.56, "steepest_slope_r2SCAN_GPa": 44.35, "curve_r2SCAN": {"share_of_the_vector": [0.062, 0.125, 0.188, 0.25, 0.312, 0.375, 0.438, 0.5, 0.562, 0.625, 0.688, 0.75, 0.812, 0.875, 0.938], "energy_mJ_per_m2": [501, 1319, 1791, 2114, 2485, 2986, 3593, 3987, 4031, 4010, 3928, 3658, 2707, 1425, 442], "restoring_stress_GPa": [29.11, 21.66, 11.81, 10.93, 14.46, 19.2, 20.16, 4.31, 0.04, -1.5, -4.55, -17.03, -43.5, -39.32, -26.08], "expansion_along_the_normal_ang": [0.03, 0.13, 0.23, 0.29, 0.32, 0.36, 0.44, 0.89, 1.28, 1.26, 1.01, 0.57, 0.22, 0.1, 0.03], "gap_on_the_mesh_eV": [7.12, 6.74, 6.46, 6.39, 6.35, 6.2, 5.81, 4.71, 4.57, 4.56, 4.57, 4.64, 5.73, 6.61, 7.13], "shortest_distance_across_the_plane_ang": ["O–Al 1.84", "O–Al 1.85", "Al–O 1.88", "O–Al 1.90", "O–Al 1.93", "Al–O 2.00", "O–Al 2.18", "O–Al 2.96", "Al–Al 3.40", "Al–Al 3.40", "Al–Al 3.19", "O–Al 2.72", "Al–O 2.13", "Al–O 1.96", "Al–O 1.92"]}, "at_the_highest_point_r2SCAN": {"on_the_coarser_mesh_mJ_per_m2": 4031, "nearest_inequivalent_atoms": [{"element": "O", "height_ang": -3.88, "neighbours_ang": "1 Al at 1.871, 1 Al at 1.912, 1 Al at 1.957, 1 Al at 1.969", "bader_charge_e": -1.73}, {"element": "Al", "height_ang": -2.92, "neighbours_ang": "2 O at 1.867, 1 O at 1.884, 3 O at 1.912", "bader_charge_e": 2.6}, {"element": "Al", "height_ang": -2.57, "neighbours_ang": "2 O at 1.846, 1 O at 1.858, 3 O at 1.957", "bader_charge_e": 2.59}, {"element": "O", "height_ang": -1.75, "neighbours_ang": "1 Al at 1.667, 1 Al at 1.846, 1 Al at 1.867", "bader_charge_e": -1.71}, {"element": "O", "height_ang": -1.73, "neighbours_ang": "1 Al at 1.664, 1 Al at 1.858, 1 Al at 1.884", "bader_charge_e": -1.72}, {"element": "Al", "height_ang": -1.55, "neighbours_ang": "3 O at 1.666", "bader_charge_e": 2.54}], "cell_ang": [[4.759, 0.0, 0.0], [2.38, 4.122, 0.0], [-0.297, -1.374, 22.941]], "atoms_ang": ["Al 2.380 1.374 0.218", "O 4.030 1.263 1.059", "O 6.410 2.859 1.059", "O 1.458 0.000 1.059", "Al 4.759 2.748 1.894", "Al 4.759 0.000 2.390", "O 5.489 1.485 3.226", "O 3.109 -0.111 3.226", "O 3.301 2.748 3.226", "Al 2.380 1.374 4.079", "Al 4.759 2.748 4.527", "O 1.651 2.637 5.402", "O 1.651 0.111 5.400", "O 3.838 1.374 5.403", "Al 4.759 0.000 6.361", "Al 2.380 1.374 6.707", "O 3.109 2.859 7.525", "O 5.489 1.263 7.527", "O 3.301 0.000 7.553", "Al 4.759 2.748 7.735", "Al 2.082 0.000 10.827", "O 3.733 -0.111 11.037", "O 1.353 1.485 11.035", "O 3.540 2.748 11.009", "Al 4.462 1.374 11.855", "Al 2.082 2.748 12.202", "O 0.432 0.111 13.161", "O 5.191 2.637 13.162", "O 3.004 1.374 13.159", "Al 2.082 0.000 14.035", "Al 4.462 1.374 14.483", "O 1.353 1.263 15.337", "O 3.733 2.859 15.337", "O 3.540 0.000 15.336", "Al 2.082 2.748 16.173", "Al 2.082 0.000 16.668", "O 2.811 1.485 17.503", "O 0.432 -0.111 17.503", "O 5.384 2.748 17.503", "Al 4.462 1.374 18.344", "Al 2.082 2.748 18.827", "O 3.733 2.637 19.669", "O 3.733 0.111 19.669", "O 5.920 1.374 19.669", "Al 2.082 0.000 20.510", "Al 4.462 1.374 20.993", "O 2.811 -1.263 21.835", "O 2.811 1.263 21.835", "O 0.624 0.000 21.835", "Al 2.082 2.748 22.677"]}}, "free_path": {"highest_energy_mJ_per_m2": {"r2SCAN": 2540, "HSE06": 2537, "PBEsol": 2419, "LDA": 2585}, "agreement": "The methods agree on the sign. They span 166, or 7% of their mean size.", "its_share_of_the_vector": 0.6, "curve_r2SCAN": {"share_of_the_vector": [0.062, 0.125, 0.188, 0.25, 0.312, 0.375, 0.438, 0.5, 0.562, 0.6, 0.625, 0.688, 0.75, 0.812, 0.875, 0.938], "energy_mJ_per_m2": [480, 1160, 1440, 1576, 1743, 2007, 2118, 2227, 2483, 2540, 2505, 2255, 1943, 1687, 1329, 433], "restoring_stress_GPa": [26.93, 15.34, 5.52, 4.49, 7.13, 10.45, -0.83, 7.51, 6.86, -0.65, -5.09, -10.42, -9.89, -7.3, -32.72, -25.22], "expansion_along_the_normal_ang": [0.04, 0.15, 0.26, 0.32, 0.34, 0.34, 0.18, 0.16, 0.18, 0.22, 0.25, 0.3, 0.31, 0.29, 0.1, 0.03], "move_to_the_side_ang": [-0.03, -0.13, -0.21, -0.31, -0.44, -0.62, -1.42, -1.51, -1.47, -1.41, -1.38, -1.29, -1.19, -1.03, -0.17, -0.03], "gap_on_the_mesh_eV": [7.16, 6.71, 6.4, 6.3, 6.23, 6.1, 6.29, 6.47, 6.17, 5.83, 5.7, 5.69, 5.91, 6.12, 6.6, 7.15], "shortest_distance_across_the_plane_ang": ["Al–O 1.84", "O–Al 1.85", "O–Al 1.86", "O–Al 1.85", "Al–O 1.86", "Al–O 1.89", "O–Al 2.05", "O–Al 2.09", "O–Al 2.08", "Al–O 2.04", "Al–O 2.01", "Al–O 1.94", "Al–O 1.89", "O–Al 1.86", "O–Al 1.91", "Al–O 1.92"]}, "at_the_highest_point_r2SCAN": {"on_the_coarser_mesh_mJ_per_m2": 2540, "nearest_inequivalent_atoms": [{"element": "Al", "height_ang": -2.33, "neighbours_ang": "1 O at 1.858, 1 O at 1.898, 1 O at 1.921, 1 O at 1.932, 1 O at 1.951, 1 O at 1.964", "bader_charge_e": 2.6}, {"element": "Al", "height_ang": -2.17, "neighbours_ang": "1 O at 1.823, 1 O at 1.865, 1 O at 1.875, 1 O at 1.885, 1 O at 1.895, 1 O at 1.963", "bader_charge_e": 2.59}, {"element": "O", "height_ang": -1.19, "neighbours_ang": "1 Al at 1.773, 1 Al at 1.858, 1 Al at 1.865", "bader_charge_e": -1.72}, {"element": "O", "height_ang": -1.11, "neighbours_ang": "1 Al at 1.754, 2 Al at 1.964, 1 Al at 2.036", "bader_charge_e": -1.74}, {"element": "Al", "height_ang": -0.56, "neighbours_ang": "1 O at 1.754, 1 O at 1.773, 1 O at 1.780, 1 O at 2.036", "bader_charge_e": 2.57}, {"element": "Al", "height_ang": 2.33, "neighbours_ang": "1 O at 1.858, 1 O at 1.898, 1 O at 1.921, 1 O at 1.932, 1 O at 1.951, 1 O at 1.965", "bader_charge_e": 2.6}], "cell_ang": [[4.759, 0.0, 0.0], [2.38, 4.122, 0.0], [-0.476, 0.037, 21.884]], "atoms_ang": ["Al 2.380 1.378 0.117", "O 4.030 1.267 0.960", "O 1.651 2.863 0.959", "O 3.838 4.126 0.959", "Al 4.759 2.753 1.801", "Al 2.380 4.125 2.286", "O 5.489 1.489 3.124", "O 5.489 4.010 3.122", "O 3.301 2.754 3.123", "Al 2.380 1.376 3.936", "Al 4.759 2.746 4.462", "O 1.651 2.655 5.299", "O 1.651 0.109 5.322", "O 3.838 1.358 5.277", "Al 2.380 4.112 6.319", "Al 2.380 1.385 6.486", "O 3.109 2.760 7.434", "O 0.729 1.339 7.547", "O 5.681 4.215 7.465", "Al 4.759 2.837 8.095", "Al 1.904 1.330 9.210", "O 3.554 1.407 9.870", "O 5.934 2.828 9.757", "O 0.982 -0.048 9.839", "Al 4.284 2.782 10.818", "Al 4.284 0.056 10.986", "O 5.013 1.512 12.005", "O 5.013 4.058 11.983", "O 2.825 2.810 12.028", "Al 1.904 1.422 12.843", "Al 4.284 2.791 13.368", "O 5.934 2.679 14.181", "O 1.175 0.158 14.182", "O 3.362 1.414 14.181", "Al 4.284 0.042 15.018", "Al 1.904 1.415 15.504", "O 2.633 2.901 16.345", "O 5.013 1.305 16.346", "O 2.825 0.041 16.346", "Al 4.284 2.789 17.188", "Al 4.284 0.041 17.669", "O 3.554 4.052 18.511", "O 3.554 1.527 18.511", "O 5.742 2.789 18.512", "Al 1.904 1.415 19.352", "Al 4.284 2.789 19.837", "O 2.633 0.153 20.678", "O 2.633 2.678 20.678", "O 0.446 1.415 20.677", "Al 4.284 0.041 21.519"]}}, "perfect_crystal_r2SCAN": {"space_group": "R-3c (167)", "unstrained_cell_to_which_the_indices_refer": {"a_ang": 4.759, "b_ang": 4.759, "c_ang": 12.996, "alpha": 90.0, "beta": 90.0, "gamma": 120.0}, "bulk_modulus_at_fixed_shape_and_sites_GPa": 257, "unstrained_gap_eV": 7.15, "atoms": [{"element": "Al", "neighbours_ang": "3 O at 1.856, 3 O at 1.970", "bader_charge_e": 2.6}, {"element": "O", "neighbours_ang": "2 Al at 1.856, 2 Al at 1.970", "bader_charge_e": -1.73}]}, "notes_on_the_results": {"doubts": ["The free path has a cusp or a jump between two of its points, so its true top may lie between them."]}, "run_times": ["r²SCAN relaxation of the perfect crystal, in the DFT code (10 atoms): 18 s on 8 vCPUs (AMD EPYC).", "a search of paths of slip on the learned potential PET-MAD (30 atoms): 108 s on 16 vCPUs (AMD EPYC).", "r²SCAN single points of the perfect crystal, in the DFT code (50 atoms): 58 s on 8 vCPUs (AMD EPYC).", "r²SCAN relaxations and single points along a slip, in the DFT code, 32 runs (50 atoms): 98 to 747 s each on 16 vCPUs (AMD EPYC, AMD EPYC 9755, Intel Xeon, Intel Xeon 6975P-C, Intel Xeon Platinum 8488C).", "HSE06 single points on r²SCAN's structures, in the DFT code (50 atoms): 1,047 s on 16 vCPUs (Intel Xeon).", "PBEsol search for the perfect crystal's volume, in the DFT code (10 atoms): 44 s on 8 vCPUs (Intel Xeon).", "PBEsol single points on r²SCAN's structures, in the DFT code (50 atoms): 190 s on 16 vCPUs (AMD EPYC).", "LDA search for the perfect crystal's volume, in the DFT code (10 atoms): 42 s on 8 vCPUs (Intel Xeon).", "LDA single points on r²SCAN's structures, in the DFT code (50 atoms): 183 s on 16 vCPUs (AMD EPYC)."]}